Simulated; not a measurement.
{"material": "C2/m CoGe(100) on C2/m BaBiO₃(111)", "family": "metals on semiconductors and insulators", "design": {"substrate": "BaBiO3", "film": "CoGe", "fit": 1}, "method": "One abrupt interface between two stoichiometric slabs in vacuum, at 0 K, with the film strained to the substrate. Indices are on the axes of each space group's standard setting. Each crystal was relaxed beforehand in r²SCAN+rVV10 in VASP. The learned potential PET-MAD ranked its faces and endings, and with D3 chose the arrangement, and but for magnetic metals and some other magnets set the film's thinning and inner displacements and each slab's far face, which DFT holds as they are. r²SCAN+rVV10 in our DFT code (PAW, 480 eV, dipole correction) relaxed up to 6 Å on each side of the interface, and the same atoms of each slab alone, for up to three pairs of endings. The values are those of the pair with the highest work of separation less the cost of its two cuts, which is the potential's less what the bare slabs gain in DFT. Band edges are those of the unstrained bulk crystals in HSE06, plus any spin–orbit shift from r²SCAN in VASP, lined up by the atoms' potentials in each slab's middle, and followed to the interface along any field there.", "check_against_measurements": {"summary": "The barriers were compared with published measurements on 249 pairs, whatever face was measured and with a pair's two barriers related by its measured gap, and were 0.45 eV off for electrons and 0.53 for holes (root mean square), with the largest misses on wide gaps. Their differences between two substrates under one metal beat predicting none, though for electrons only narrowly without the gaps of over 5 eV, but those between two metals on one substrate didn't: they were 0.44 eV off against 0.38, though 70% of those measured at 0.2 eV or more had the right sign. The works were compared with those of 62 pairs, mostly from liquid drops on ceramics or glass and then raised by 28% (the median by which the solid metals' calculated surface energies exceed their liquids' measured surface tensions), and were 0.76 J/m² too high on average, most of all on nitrides, SiC and diamond, and their differences were worse than predicting none (1.04 against 0.54 J/m²). The dipole is unchecked. Where two metals' barriers were calculated to differ by 0.65 eV or more, the measured difference was typically a third of that, so a ranking of metals is the calculation's, and may not hold in real contacts. The 25 electron barriers that were calculated at 0.6 eV or less, with 1.5 eV or more for holes, were 0.5 eV too low on average. About a fifth of the library was added after this comparison: most of its magnets, ordered alloys and semimetals, every crystal of over 24 atoms, and those with Pr, Nd or a noble gas. Eleven electron barriers with those metals, seven of them Cr's, were then 0.77 eV off, or 0.43 without Cr on BN, which was 2.2 eV too low. Three more were stopped unfinished.", "properties": {"electron barrier": {"bar": "missed, with an error in a change of substrate of 0.63 eV, against a bar of 0.40 and 1.31 for predicting no change", "least_change_taken_as_resolved": "0.65 eV"}, "hole barrier": {"bar": "missed, with an error in a change of substrate of 0.80 eV, against a bar of 0.40 and 1.71 for predicting no change", "least_change_taken_as_resolved": "0.8 eV"}}, "failed": {"a barrier's change between two metals on one substrate": "an error of 0.44 eV, against a bar of 0.40 and 0.38 for predicting no change", "work of separation": "an error in a change of 1.04 J/m², against a bar of 0.45 and 0.54 for predicting no change"}}, "known_limit": "Against measurements of liquid metals on crystals with a gap, this method's works of separation did worse than predicting no change. They are those of ideal, clean faces, and can be many times the measured ones, above all on diamond, SiC and nitrides. Our DFT code often warns that a k-mesh, which is shifted off Γ, lacks the crystal's symmetry. For 107 bulk crystals with that warning, the HSE06 gaps were within 0.1 eV of VASP's. Its effect on the slabs is untested.", "warnings": ["Spin–orbit coupling may close or invert BaBiO₃'s gap, which these edges don't allow for, so they may be out by a few tenths of an eV.", "Nothing tests how far the two crystals would react in time, or whether this interface could be grown. Other faces, endings or oxygen contents can give very different values."], "caution": "Some of these results are doubtful; see the notes after them.", "substrate": {"formula": "BaBiO3", "space_group": "C2/m", "lattice_lengths_A": [10.615, 6.133, 6.196], "face": "(111)", "cells_in_the_ending": 1, "outer_planes_before_relaxing": "O₂, Ba₂Bi₂O at 1.3 Å, O at 1.6 Å, O₂ at 2.7 Å", "on_the_relaxed_bare_face": "each element's outermost atom lies at a depth of 0.0 Å for O, 0.9 Å for Bi and 1.0 Å for Ba", "hse06_gap_eV": 0.59, "r2scan_rvv10_gap_without_spin_orbit_coupling_eV": 0.24, "spin_orbit_coupling_included": true, "bare_ionisation_energy_eV": 5.14, "bare_electron_affinity_eV": 4.55}, "film": {"formula": "CoGe", "space_group": "C2/m", "lattice_lengths_A": [11.555, 3.704, 4.861], "face": "(100)", "cells_in_the_ending": 1, "outer_planes_before_relaxing": "CoGe, CoGe at 1.4 Å, Ge at 2.8 Å", "on_the_relaxed_bare_face": "each element's outermost atom lies at a depth of 0.0 Å for Ge and 0.3 Å for Co", "note": "The lattice lengths are the unstrained crystal's, and the bare levels the strained film's.", "bare_work_function_eV": 4.73}, "fit": "3 cells of CoGe(100) on 1 of BaBiO₃(111), with [011] along [1-10], in 53.4 Å² and 152 atoms; the film is strained by +2.9% and −3.9% in the plane and +1.0% along its normal", "values": {"electron_barrier_eV": -0.07, "hole_barrier_eV": 0.66, "work_of_separation_J_per_m2": 2.11, "shortest_distance_across_A": 1.81, "interface_dipole_eV": 0.24}, "standard_errors": {"electron_barrier_eV": 0.2, "hole_barrier_eV": 0.2, "interface_dipole_eV": 0.2}, "definitions": {"electron_barrier_eV": "The substrate's conduction edge less the Fermi level.", "hole_barrier_eV": "The Fermi level less the substrate's valence edge.", "work_of_separation_J_per_m2": "The energy to part the interface into two relaxed slabs, with the film still strained.", "shortest_distance_across_A": "The shortest distance between an atom of the substrate and one of the film.", "interface_dipole_eV": "How far joining raises the film's levels against the substrate's, from where a common vacuum level puts them.", "standard_errors": "Rough allowances for tied endings, a field in a slab, charge in r²SCAN's bands or a semimetal's gap on the k-mesh. They aren't statistical, and leave out the method's own error."}, "search": ["the learned potential PET-MAD, with D3's dispersion, relaxed 64 placings of 4 pairs of endings, and has a work of separation of 2.23 J/m² for this one", "BaBiO₃ ends, before relaxing and in one cell of its face, in O₂, Ba₂Bi₂O at 1.3 Å, O at 1.6 Å, O₂ at 2.7 Å", "CoGe ends, before relaxing and in one cell of its face, in CoGe, CoGe at 1.4 Å, Ge at 2.8 Å"], "other_endings": ["in the same DFT with CoGe ending in Ge, Co₂ at 0.8 Å, Ge at 1.6 Å, CoGe at 3.0 Å, which ranks 0.11 J/m² behind: electron barrier −0.06 eV, hole barrier 0.65 eV, dipole +0.16 eV and work of separation 2.01 J/m², with a bare work function of 4.65 eV for CoGe and Ge–O nearest across (its joined cell's furthest atom, of O, moved 0.63 Å; less sure, for charge in r²SCAN's own bands and a negative barrier)", "in the same DFT with BaBiO₃ ending in O, O at 0.5 Å, Ba₂Bi₂O at 1.8 Å, O at 2.1 Å (the cut goes through a plane of O₂, and leaves it partly filled, with O), which ranks 0.17 J/m² behind: electron barrier −0.17 eV, hole barrier 0.76 eV, dipole +0.30 eV and work of separation 2.01 J/m², with a bare ionisation energy of 5.19 eV for BaBiO₃ and Ge–O nearest across (its joined cell's furthest atom, of O, moved 1.27 Å; less sure, for charge in r²SCAN's own bands, a negative barrier, a rearranged joined cell and the start of a reaction or of mixing)"], "bonding": "shortest distance across 1.81 Å (Ge–O, the film's atom first); contacts within 1.17 times their covalent radii and 0.7 Å of both atoms' shortest: Ge–O 5.6 per nm² at 1.81–1.82 Å, Co–O 3.7 per nm² at 1.87–1.91 Å, Co–Ba 1.9 per nm² at 3.88 Å", "structure": {"cell_A": [[6.13, 0.0, 0.0], [0.037, 8.718, 0.0], [0.0, 0.0, 56.0]], "symbols": "O O O Ba Bi Bi Ba O O O O O O Ba Bi Bi Ba O O O O O O Ba Bi Bi Ba O O O O O O Ba Bi Bi Ba O O O O O O Ba Bi Bi Ba O O O O O O Ba Bi Bi Ba O O O O O O Ba Bi Bi Ba O O O O O O Ba Bi Bi Ba O O O Ge Co Co Ge Ge Co Co Ge Ge Co Co Ge Ge Co Co Ge Ge Co Co Ge Ge Co Co Ge Ge Co Co Ge Ge Co Co Ge Ge Co Co Ge Ge Co Co Ge Ge Co Co Ge Ge Co Co Ge Ge Co Co Ge Ge Co Co Ge Ge Co Co Ge Ge Co Co Ge Ge Co Co Ge Ge Co Co Ge", "substrate_atoms": 80, "positions_from_the_learned_potential_A": [[5.2, 4.21, 7.53], [1.38, 8.54, 7.47], [3.27, 1.9, 8.56], [0.08, 2.0, 8.43], [3.34, 4.17, 8.36], [3.01, 8.54, 8.67], [0.17, 6.3, 8.52], [3.08, 6.43, 8.72], [4.96, 8.49, 9.46], [1.15, 3.94, 9.93], [1.97, 8.65, 10.45], [4.2, 4.19, 10.35], [0.09, 6.28, 11.36], [2.96, 6.27, 11.57], [6.06, 8.53, 11.57], [6.03, 4.18, 11.54], [2.96, 2.1, 11.58], [5.8, 2.1, 11.79], [1.62, 4.17, 12.79], [4.23, 8.23, 12.93], [4.78, 4.51, 13.26], [1.26, 8.57, 13.4], [3.2, 1.94, 14.38], [6.01, 2.0, 14.61], [2.97, 4.2, 14.63], [2.99, 8.56, 14.63], [6.06, 6.41, 14.66], [2.75, 6.47, 14.89], [4.72, 8.56, 15.87], [1.16, 3.9, 16.01], [1.72, 0.18, 16.34], [4.33, 4.24, 16.48], [0.17, 6.33, 17.45], [2.99, 6.39, 17.69], [6.08, 8.59, 17.71], [6.06, 4.24, 17.71], [3.0, 2.08, 17.74], [5.82, 2.14, 17.97], [1.66, 4.23, 18.95], [4.27, 8.29, 19.09], [4.83, 4.57, 19.41], [1.31, 8.63, 19.55], [3.24, 2.0, 20.53], [6.06, 2.06, 20.76], [3.02, 4.27, 20.79], [3.04, 8.62, 20.79], [6.11, 6.47, 20.81], [2.79, 6.53, 21.05], [4.77, 8.62, 22.02], [1.21, 3.96, 22.16], [1.77, 0.24, 22.49], [4.37, 4.3, 22.63], [0.22, 6.39, 23.61], [3.03, 6.45, 23.84], [6.12, 8.66, 23.87], [6.1, 4.3, 23.87], [3.04, 2.15, 23.89], [5.86, 2.2, 24.12], [1.71, 4.29, 25.1], [4.31, 8.35, 25.24], [4.87, 4.63, 25.57], [1.35, 8.69, 25.71], [3.37, 2.13, 26.75], [6.12, 2.1, 26.98], [3.08, 4.29, 26.89], [3.06, 8.69, 26.97], [6.15, 6.59, 26.86], [2.81, 6.48, 27.13], [4.63, 0.04, 28.93], [1.34, 3.86, 28.59], [1.47, 0.48, 28.79], [4.47, 4.3, 28.8], [0.42, 6.53, 29.47], [3.09, 6.46, 29.73], [0.13, 8.56, 30.27], [6.14, 4.48, 30.08], [3.07, 2.2, 29.95], [5.62, 2.18, 30.92], [2.61, 4.4, 31.66], [4.54, 7.27, 31.78], [3.22, 8.27, 48.53], [3.23, 1.7, 47.8], [5.24, 0.27, 47.89], [1.14, 1.01, 47.14], [4.25, 0.98, 45.8], [2.2, 2.44, 45.6], [4.02, 7.7, 44.43], [1.95, 0.44, 44.24], [5.04, 0.41, 42.97], [3.02, 8.42, 42.16], [0.95, 1.15, 42.16], [2.98, 1.89, 41.36], [4.06, 7.67, 40.07], [1.98, 0.41, 39.89], [1.74, 2.77, 38.68], [3.78, 1.32, 38.5], [0.74, 1.3, 37.21], [4.8, 0.59, 36.41], [2.76, 2.05, 36.4], [2.78, 8.6, 35.63], [1.75, 2.72, 34.31], [3.8, 1.34, 34.1], [1.42, 0.73, 33.12], [3.39, 8.17, 32.85], [5.24, 2.46, 48.53], [5.29, 4.61, 47.8], [1.16, 3.18, 47.89], [3.2, 3.91, 47.14], [0.17, 3.89, 45.8], [4.25, 5.35, 45.6], [6.04, 1.89, 44.43], [4.0, 3.34, 44.24], [0.97, 3.32, 42.97], [5.04, 2.6, 42.16], [3.0, 4.06, 42.16], [5.04, 4.79, 41.36], [6.08, 1.86, 40.07], [4.04, 3.32, 39.89], [3.8, 5.68, 38.68], [5.83, 4.22, 38.5], [2.78, 4.21, 37.2], [0.73, 3.48, 36.42], [4.82, 4.94, 36.41], [4.8, 2.78, 35.63], [3.86, 5.69, 34.36], [5.88, 4.19, 34.12], [3.6, 3.68, 33.13], [5.61, 2.2, 32.74], [1.17, 5.36, 48.53], [1.22, 7.51, 47.8], [3.22, 6.08, 47.89], [5.25, 6.82, 47.14], [2.23, 6.79, 45.8], [0.18, 8.25, 45.6], [1.96, 4.79, 44.43], [6.06, 6.25, 44.24], [3.03, 6.22, 42.97], [0.97, 5.51, 42.16], [5.06, 6.96, 42.16], [0.96, 7.7, 41.36], [2.0, 4.76, 40.07], [6.09, 6.22, 39.89], [5.85, 8.58, 38.68], [1.76, 7.13, 38.5], [4.85, 7.12, 37.21], [2.79, 6.41, 36.43], [0.75, 7.86, 36.4], [0.73, 5.67, 35.67], [5.85, 8.55, 34.34], [1.81, 7.07, 34.15], [5.66, 6.55, 33.12], [1.51, 5.14, 32.92]], "relaxed_positions_A": [[5.2, 4.21, 7.53], [1.38, 8.54, 7.47], [3.27, 1.9, 8.56], [0.08, 2.0, 8.43], [3.34, 4.17, 8.36], [3.01, 8.54, 8.67], [0.17, 6.3, 8.52], [3.08, 6.43, 8.72], [4.96, 8.49, 9.46], [1.15, 3.94, 9.93], [1.97, 8.65, 10.45], [4.2, 4.19, 10.35], [0.09, 6.28, 11.36], [2.96, 6.27, 11.57], [6.06, 8.53, 11.57], [6.03, 4.18, 11.54], [2.96, 2.1, 11.58], [5.8, 2.1, 11.79], [1.62, 4.17, 12.79], [4.23, 8.23, 12.93], [4.78, 4.51, 13.26], [1.26, 8.57, 13.4], [3.2, 1.94, 14.38], [6.01, 2.0, 14.61], [2.97, 4.2, 14.63], [2.99, 8.56, 14.63], [6.06, 6.41, 14.66], [2.75, 6.47, 14.89], [4.72, 8.56, 15.87], [1.16, 3.9, 16.01], [1.72, 0.18, 16.34], [4.33, 4.24, 16.48], [0.17, 6.33, 17.45], [2.99, 6.39, 17.69], [6.08, 8.59, 17.71], [6.06, 4.24, 17.71], [3.0, 2.08, 17.74], [5.82, 2.14, 17.97], [1.66, 4.23, 18.95], [4.27, 8.29, 19.09], [4.83, 4.57, 19.41], [1.31, 8.63, 19.55], [3.24, 2.0, 20.53], [6.06, 2.06, 20.76], [3.02, 4.27, 20.79], [3.04, 8.62, 20.79], [6.11, 6.47, 20.81], [2.79, 6.53, 21.05], [4.77, 8.62, 22.02], [1.21, 3.96, 22.16], [1.77, 0.24, 22.49], [4.37, 4.3, 22.63], [0.22, 6.39, 23.61], [3.03, 6.45, 23.84], [6.12, 8.66, 23.87], [6.1, 4.3, 23.87], [3.04, 2.15, 23.89], [5.86, 2.2, 24.12], [1.71, 4.29, 25.1], [4.31, 8.35, 25.24], [4.87, 4.63, 25.57], [1.35, 8.69, 25.71], [3.39, 2.13, 26.7], [6.12, 2.12, 26.95], [3.09, 4.3, 26.88], [3.06, 8.69, 26.97], [6.17, 6.59, 26.87], [2.75, 6.47, 27.15], [4.55, 0.04, 29.05], [1.32, 3.86, 28.61], [1.4, 0.52, 28.76], [4.47, 4.31, 28.83], [0.4, 6.56, 29.5], [3.08, 6.46, 29.74], [0.12, 8.59, 30.28], [6.13, 4.49, 30.1], [3.05, 2.21, 29.93], [5.61, 2.22, 30.95], [2.62, 4.38, 31.69], [4.55, 7.24, 31.81], [3.24, 8.24, 48.55], [3.25, 1.67, 47.83], [5.25, 0.24, 47.91], [1.16, 0.98, 47.17], [4.26, 0.95, 45.82], [2.21, 2.41, 45.62], [4.03, 7.67, 44.45], [1.96, 0.41, 44.27], [5.06, 0.38, 42.99], [3.04, 8.39, 42.18], [0.96, 1.12, 42.19], [2.99, 1.86, 41.38], [4.07, 7.64, 40.1], [2.0, 0.38, 39.92], [1.76, 2.74, 38.7], [3.79, 1.29, 38.52], [0.75, 1.27, 37.25], [4.81, 0.58, 36.43], [2.77, 2.02, 36.41], [2.79, 8.57, 35.63], [1.76, 2.69, 34.32], [3.83, 1.31, 34.11], [1.43, 0.73, 33.12], [3.41, 8.14, 32.88], [5.26, 2.43, 48.55], [5.3, 4.58, 47.83], [1.18, 3.15, 47.91], [3.21, 3.88, 47.17], [0.19, 3.86, 45.82], [4.27, 5.32, 45.62], [6.05, 1.86, 44.45], [4.02, 3.31, 44.27], [0.98, 3.29, 42.99], [5.06, 2.58, 42.18], [3.02, 4.03, 42.19], [5.05, 4.77, 41.38], [6.09, 1.83, 40.1], [4.05, 3.29, 39.92], [3.81, 5.65, 38.7], [5.85, 4.2, 38.52], [2.78, 4.19, 37.24], [0.73, 3.45, 36.44], [4.82, 4.92, 36.42], [4.8, 2.76, 35.62], [3.84, 5.65, 34.36], [5.88, 4.17, 34.13], [3.58, 3.65, 33.16], [5.65, 2.17, 32.77], [1.18, 5.33, 48.55], [1.23, 7.49, 47.83], [3.23, 6.06, 47.91], [5.27, 6.79, 47.17], [2.24, 6.76, 45.82], [0.19, 8.22, 45.62], [1.98, 4.77, 44.45], [6.07, 6.22, 44.27], [3.04, 6.2, 42.99], [0.98, 5.48, 42.18], [5.07, 6.93, 42.19], [0.98, 7.67, 41.38], [2.02, 4.74, 40.1], [6.11, 6.19, 39.92], [5.87, 8.55, 38.7], [1.77, 7.1, 38.52], [4.85, 7.1, 37.24], [2.79, 6.38, 36.45], [0.75, 7.84, 36.4], [0.73, 5.65, 35.67], [5.87, 8.54, 34.34], [1.82, 7.04, 34.14], [5.64, 6.54, 33.16], [1.5, 5.11, 32.94]], "largest_force_eV_per_A": 0.027}, "notes_on_the_results": {"warnings": ["The Fermi level has reached r²SCAN's own conduction band, whose carriers hold it back, so the barriers are less sure. The edges are read just behind the relaxed atoms.", "A negative barrier's size isn't reliable, since the edges were corrected after the charge had settled, and the k-mesh misses the band's extremum. It means that there is little or no barrier, and that the other is about the gap.", "The joined cell has rearranged, moving an atom of O in BaBiO₃ by 1.3 Å, and another search could end elsewhere.", "The crystals have begun to react or mix, and the values include that. These atoms have lost at least half of their shortest bonds to their own crystal, and are bonded to the other: 1 O of BaBiO₃ (from Bi to Ge)."]}, "run_times": ["structure search with the learned potential PET-MAD and D3 (152 atoms): 362 s on 16 vCPUs (Intel Xeon).", "r²SCAN+rVV10 potentials and edges of a bulk crystal in our DFT code (10 atoms): 6 s on 16 vCPUs (Intel Xeon).", "HSE06 band edges of a bulk crystal in our DFT code (10 atoms): 16 s on 16 vCPUs (AMD EPYC).", "r²SCAN+rVV10 relaxation of a slab in our DFT code, 7 runs (72 to 152 atoms): 96 to 1,303 s each on 16 vCPUs (AMD EPYC, Intel Xeon).", "r²SCAN+rVV10 single point of a slab in our DFT code, 3 runs (152 atoms): 296 to 472 s each on 60 vCPUs (AMD EPYC, Intel Xeon).", "r²SCAN+rVV10 single point of a slab in our DFT code, 4 runs (72 to 80 atoms): 120 to 235 s each on 16 vCPUs (Intel Xeon)."]}